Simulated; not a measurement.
{"formula": "CuAlAt4", "space_group": "I-4", "property": "band gap", "method": {"name": "HSE06, without phonons or spin–orbit coupling, but for the values that name the coupling", "program": "dft", "known_error": "We have no test against measurement on compounds of Po or At, and in our tests on 56 of Tl, Pb or Bi, HSE06 without spin–orbit coupling missed the measured gap by 0.5 eV on average, and was usually too wide."}, "notes": ["The change that spin–orbit coupling makes to the gap is from HSE06 made self-consistent with it.", "In our tests on 16 gaps under 4 eV, HSE06 with the coupling was 0.2 eV narrower than measured on average, and it can be 1 eV narrower in an ionic crystal.", "The remaining notes are on the crystal's structure and ground state.", "Nearly all the compounds of At from which the hull is built are copies of like elements' compounds, so a missing competing phase is likelier than usual.", "Spin–orbit coupling, left out unless a result names it, is strong in At. In our r²SCAN tests it raised four astatides' formation energies by 0.2 eV per At atom, lowered KAtF₄'s by as much, and narrowed the astatides' gaps by up to 0.9 eV."], "structure": {"cell": {"a": 6.267, "c": 11.75}, "sites": [["Cu", "2a", 0, 0, 0], ["Al", "2c", 0, 0.5, 0.25], ["At", "8g", 0.2555, 0.2569, 0.1228]], "relaxed_in": "r²SCAN+rVV10", "starting_structure": "a guess, made by putting other elements into another crystal's structure, with its cell estimated from like compounds, by learned potentials and a fit to DFT's volumes"}, "values": {"band_gap_eV": 2.61, "gap_type": "direct", "valence_top_at": "Γ", "conduction_bottom_at": "Γ", "least_direct_gap_eV": 2.61, "band_gap_with_spin_orbit_eV": 1.72, "least_direct_gap_with_spin_orbit_eV": 1.72}, "ground_state": {"method": "r²SCAN+rVV10", "program": "dft", "energy_above_hull_meV_per_atom": 0, "band_gap_eV": 1.96, "band_gap_with_spin_orbit_eV": 1.3, "magnetic_order": "none"}, "run_times": {"this_property": ["HSE06 single point with band energies (6 atoms, 4×4×4 k-mesh, bands at 1 k-point): 46 s on 16 vCPUs (Intel Xeon).", "HSE06 single point (6 atoms, 16 k-points): 22 s on 16 vCPUs (Intel Xeon).", "HSE06+SOC single point (6 atoms, 16 k-points): 84 s on 16 vCPUs (Intel Xeon).", "Together these used 41 vCPU-minutes."]}}